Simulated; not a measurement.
{"series": "Thermal ALD from TiI4 and AlCl3 and then H2", "what_changes": "the film or its face", "about": "These values are gathered from the members' own records, and the series may have further members that aren't given here. A pair of members is compared in the methods that have both. The methods disagree on it if two put it in opposite orders, each by more than any stated margin, and it's otherwise too close to tell if one is within that margin. Signs are counted likewise. A percentage is null where the mean size is within the margin. Agreement between methods doesn't show that they're right.", "quantities": [{"quantity": "the width of the film's window of self-limited growth up to 400 °C, in K (25 for each temperature in it)", "methods_and_checks": ["Our own mean-field simulations of thermal ALD on one face of the film, every 25 °C from 50 to 650 °C, with rate constants from plane-wave DFT: rev-vdW-DF2's structures and vibrations, and each functional's single points. Doses are 10 Pa of the precursor for 2 s and 100 Pa of each co-reactant for 10 s. optB88-vdW is close kin to rev-vdW-DF2, and RPBE has no dispersion, which can give a molecule a false barrier to landing. The model has only the film's own surface and buries free carbon only where a quantity says so, so it can miss the decomposition that ends a real window. It assumes that by-products never return, so that an uphill cycle can run, that a dose of Si or B limits itself, and that just one layer of a compound film can react in a cycle, and mixes freely. It also assumes that H and a co-reactant's own species don't crowd the precursor's, though in DFT's layers they do. Many windows rest on that, so a note gives rev-vdW-DF2's value with shared crowding where it differs. Each cycle has its own list of steps, whose choice can change a carbon-bearing precursor's growth hundreds of times, and decide whether there is any. A full layer can jam, since a step's products need their whole size in it, which can give a false lack of growth. Growth can be very sensitive to those sizes: making one residue 7% smaller cut one cycle's a hundredfold, and giving fragments that differ only in H their own sizes, in place of one, moved some onsets by over 200 K, in several functionals alike. Growth counts as the film's where it's near its composition, the precursor doesn't go on depositing with its residues, and no one foreign solid stays favoured, with over one atom a nm² of its foreign elements on the face, through all the doses (in unlimited growth, the precursor's) of the last cycle, or of most of the last ones where they swing. One usually is after some dose, so a real film may be impure. Growth doesn't count as self-limited where a longer dose of the precursor, or of a co-reactant with Al or Zn, was found to raise the deposit steeply, to several layers. All four functionals put every checked deposition from a halide, a carbonyl or RuO4 too far uphill, by about half of its enthalpy's mean size, so a lack of growth, or etching, may be false even where they agree. This model missed our pass mark against published processes (70% of each outcome right, and temperatures within 50 K, better than guessing their median and 75% in order). So did an earlier version, whose cases guided its changes. It ran at its own doses, on flat faces, and is fitted to no case, but wasn't built blind to any. Growth counted, self-limited or not, at any temperature that the paper tried, unless one foreign solid stayed favoured. The figures are rev-vdW-DF2's. Its new cases are too few for a pass. Of 6 processes that grew the metal, it grew it in 3, but all of those are just old cases with one more dose. In 6 that grew an oxide or a nitride, it grew no metal, but nothing else either. For 7 precursors, its temperatures of decomposition were a mean 219 K from the published ones (42% of the absolute temperature; +162 K with its sign), or 120 K (23%; +40 K) if their carbon can become graphite, against 85 K for guessing their median. Many of the published ones are only upper bounds, and one is disputed. On the old cases, which are no test of the changes, it grew the metal in 19 of the 24 that did (RPBE in 4, and rev-vdW-DF2 in 2 if every adsorbate crowds every other), and wrongly in 3 of the 11 that didn't. It was off by 78 K (16%; +58 K) in 18 lowest reported temperatures of growth, against 47 K for guessing, and by 267 K (50%; +255 K) in 8 of decomposition, or 126 K (24%; +37 K) with graphite, against 86 K. Temperatures outside 50 to 650 °C count as those ends, and without graphite 9 of the 15 precursors didn't decompose below 650 °C. Most of the processes that grew the metal burn the ligands of Ru, Rh or Ir, and none confirms the model's growth from a chloride, or of a silicide or an aluminide. The model also missed our pass mark on published processes for Co, Cu, Ni, Pt, W and four nitrides, with no silicide or aluminide among them. They were listed beforehand, but the model was then changed after runs on closely related cycles, and a few weren't calculated. In rev-vdW-DF2 it grew the metal in 13 of 15 that did (7 if every adsorbate crowds every other, and 4 in RPBE), though two of those were only a Cu precursor's own decomposition. The count stayed at 13 until more of nitrogen's steps were added, which made it 14, but that came after these results had been seen, so the gain is no test. It grew the metal in just 2 of 12 more that had been set aside as poorer tests. It grew a conducting nitride in 2 of 10 that did, and only from 450 °C. Of 28 that gave an oxide, another nitride or nothing, it wrongly grew the conductor in 11 (4 with that crowding), and nothing in 14. With O₂ or O₃ as the only co-reactant, all 12 processes of Co, Cu, Ni and W really gave oxides, but it gave the metal in 7. It was off by a mean 122 K (23% of the absolute temperature; +89 K with its sign) in 11 lowest reported temperatures of growth, most of all on the nitrides, against 79 K for guessing their median. In 11 temperatures of decomposition, many only bounds and none on Cu or Ni, it was off by 264 K (51%; +264 K), or 135 K (26%; +84 K) with graphite, against 66 K. Those figures count as 650 °C the 2 that didn't grow below that, and the 7 that didn't decompose (1 with graphite)."], "members": [{"member": "Al₃Ti(110)", "note": "TiI3 (which is assumed to be as volatile as TiBr3) leaves as fast as its vapour pressure in the model allows at 200 to 275 °C in r²SCAN+rVV10; 200 to 225 °C in optB88-vdW. That rate is an upper bound, and the pressure can be several powers of ten off, so any etching, onset or end of growth there is unsure. In rev-vdW-DF2 at 275 to 400 °C a dose converts or removes nearly all of the main solid in the one layer within reach, so with a deeper reach it might go on. Near or below the simulated amounts of Cl*, DFT's layers rebuild the face or react, so their saturation is unsure, and a real face may go on reacting.", "rev-vdW-DF2": 0.0, "r²SCAN+rVV10": 0.0, "optB88-vdW": 0.0, "RPBE": 0.0}, {"member": "γ-TiAl(110)", "note": "TiI3 (which is assumed to be as volatile as TiBr3) leaves as fast as its vapour pressure in the model allows at 200 to 225 °C in r²SCAN+rVV10; 200 to 225 °C in optB88-vdW. That rate is an upper bound, and the pressure can be several powers of ten off, so any etching, onset or end of growth there is unsure. In rev-vdW-DF2 at 325 to 400 °C a dose converts or removes nearly all of the main solid in the one layer within reach, so with a deeper reach it might go on. Near or below the simulated amounts of Cl*, DFT's layers rebuild the face or react, so their saturation is unsure, and a real face may go on reacting.", "rev-vdW-DF2": 0.0, "r²SCAN+rVV10": 0.0, "optB88-vdW": 0.0, "RPBE": 0.0}], "agreement": {"margin": 25.0, "all methods but RPBE": {"on_each_member's_sign": {"agree": 0, "disagree": 0, "too_close_to_tell": 2}, "on_each_pair's_order": {"agree": 0, "disagree": 0, "too_close_to_tell": 1}}, "all methods": {"on_each_member's_sign": {"agree": 0, "disagree": 0, "too_close_to_tell": 2}, "on_each_pair's_order": {"agree": 0, "disagree": 0, "too_close_to_tell": 1}}, "r²SCAN+rVV10 against rev-vdW-DF2": {"on_each_member's_sign": {"agree": 0, "disagree": 0, "too_close_to_tell": 2}, "on_each_pair's_order": {"agree": 0, "disagree": 0, "too_close_to_tell": 1}, "mean_difference": 0.0, "mean_absolute_difference_as_percent_of_the_mean_size": null, "mean_absolute_difference_in_changes_between_members_as_percent_of_their_mean_size": null}, "optB88-vdW against rev-vdW-DF2": {"on_each_member's_sign": {"agree": 0, "disagree": 0, "too_close_to_tell": 2}, "on_each_pair's_order": {"agree": 0, "disagree": 0, "too_close_to_tell": 1}, "mean_difference": 0.0, "mean_absolute_difference_as_percent_of_the_mean_size": null, "mean_absolute_difference_in_changes_between_members_as_percent_of_their_mean_size": null}, "RPBE against rev-vdW-DF2": {"on_each_member's_sign": {"agree": 0, "disagree": 0, "too_close_to_tell": 2}, "on_each_pair's_order": {"agree": 0, "disagree": 0, "too_close_to_tell": 1}, "mean_difference": 0.0, "mean_absolute_difference_as_percent_of_the_mean_size": null, "mean_absolute_difference_in_changes_between_members_as_percent_of_their_mean_size": null}}}]}